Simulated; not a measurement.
{"formula": "Ca3Sn4", "space_group": "Immm", "property": "Bader charges", "method": {"name": "r²SCAN, with Bader's analysis of the density", "program": "our DFT code", "known_error": "In our tests on over 100 crystals, our DFT code's and VASP's mean charges of an element differed by 0.01 e in the median, and by about 0.3 e at most, in perchlorates, where our DFT code's match a calculation with all the electrons."}, "notes": ["Sites are numbered by element in the order of the structure's list, and are given only where an element's atoms differ by 0.05 e or more.", "A Bader charge is not an oxidation state: in a salt it's usually smaller, and in an alloy it also counts how the atoms share the space.", "Our own script averages the atoms' charges, and gives any maximum of the density on a bond between two like atoms of a non-metal or metalloid to those atoms.", "Electrons between the atoms, as in an electride, count as an atom's unless the density has a maximum there.", "The values leave out spin–orbit coupling."], "caution": "The crystal's structure or ground state is in some doubt; see the notes after the results.", "values": {"mean_charges_e": {"Ca": 1.38, "Sn": -1.03}, "charges_of_unlike_sites_e": {"Ca1": 1.43, "Ca2": 1.35, "Sn1": -0.93, "Sn2": -1.14}, "mean_basin_volumes_Å3": {"Ca": 16.3, "Sn": 41.4}}, "structure": {"cell": {"a": 4.375, "b": 4.767, "c": 20.573}, "sites": [["Ca", "2a", 0, 0, 0], ["Ca", "4j", 0.5, 0, 0.1819], ["Sn", "4i", 0, 0, 0.4296], ["Sn", "4j", 0.5, 0, 0.3384]], "relaxed_in": "r²SCAN", "starting_structure": "a guess, made by putting other elements into a known structure and scaling its cell"}, "ground_state": {"method": "r²SCAN", "program": "our DFT code", "energy_above_hull_meV_per_atom": 98, "magnetic_order": "none"}, "notes_on_the_results": {"notes": ["The remaining notes are on the crystal's structure and ground state.", "The crystal's relaxation moved far from the starting structure.", "Another structure of this formula, one built by analogy with a form of Ca₃Ge₄, in space group P6_3/m, lies 51 meV per atom below the crystal."]}, "run_times": {"this_property": ["Our DFT code, r²SCAN single point with Bader charges (7 atoms, 432 k-points): 29 s on 4 vCPUs (AMD EPYC)."]}}